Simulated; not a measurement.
{"series": "the Ge 2p line of Ge that is bonded to three Ge and one H at an interface, from that of the Ge there, by the stack", "what_changes": "the stack, and the atom's own place and strain", "about": "These values are gathered from the members' own records, and the series may have further members that aren't given here. A pair of members is compared in the methods that have both. The methods disagree on it if two put it in opposite orders, each by more than any stated margin, and it's otherwise too close to tell if one is within that margin. Signs are counted likewise. A percentage is null where the mean size is within the margin. Agreement between methods doesn't show that they're right.", "quantities": [{"quantity": "its shift, in eV", "methods_and_checks": ["XPS binding energies by ΔSCF in VASP 6.6.1, with plane waves to 420 eV and PAW potentials, in the screened hybrid HSE06, the meta-GGA r²SCAN and the GGA PBEsol, each self-consistent. A binding energy is the total energy with one core electron taken from one atom, less the ground state's, with the atoms held. The valence electrons relax about the hole. The hole is spherical and has no spin, and the other core electrons are frozen, so there are no multiplets, spin–orbit splittings, satellites or widths. The structures were relaxed beforehand in our DFT code's HSE06. The runs have the one k-point (¼, ¼, ¼). The electron leaves the cell, and the hole's periodic images are removed by this study's own solution of Komsa and Pasquarello's model, with the layers' calculated optical permittivities. That leaves a lone hole at its nearest interface, with the thick layer on each side going on for ever, and with any layer of under 8.5 Å between them as it is. No layer has free carriers. Each binding energy is calculated as a difference from the same line in a gas. A shift uses no measured value. The valence edge of Ge is its bulk's, at the layer's middle in the clean stack, in each functional's own bands, and a crystal's includes spin–orbit coupling. Its distance from this cell's last filled level is our DFT code's, with r²SCAN's for PBEsol. A measurement from the Fermi level is higher by that level's height over the edge. Against measurements, this study's HSE06 values (r²SCAN's at metals) were off on average by 0.32 eV (28.4%) in 55 shifts of atoms at interfaces or defects (with the right sign in 50 of the 51 of 0.3 eV or more), 0.33 eV (12.1%) in 16 shifts between layers (with the right sign in 16 of the 16 of 0.3 eV or more) and 0.42 eV (42% of a typical shift of 1 eV) in 38 lines counted from another element's or from a metal's Fermi level. Our marks are 25% with nine right signs in ten for each of the first two groups, and 0.5 eV for the third. By those, the first misses. Without GeO₂'s values, whose miss led us to change Ge's PAW file, the first group was 0.29 eV (26.6%) off, and the first misses. 49 more measured values have no calculated one. A measured peak's assignment to a bonding is itself often inferred, and some were measured on another shell, as Ga's and Ge's 3d. Of the shifts in the first two groups, Ge's 5 were 0.70 eV (39%) off, too small. As a test of the frozen core, HSE06's shifts between gas molecules were set against all-electron ΔSCF in PySCF: Ge 2p was, on average over 4 shifts, 0.04 eV (1%) too large. Each value is one atom's, in one small model, and atoms of one bonding differ by a few tenths of an eV in a glass. The core is frozen but for the hole."], "members": [{"member": "Ge5 in a stack of GeO₂ on Ge(001) (model 2), 0.2 Å into the Ge from interface 2", "HSE06": 0.24, "r²SCAN": 0.23, "PBEsol": 0.19}, {"member": "Ge83 in a stack of HfO₂ on Ge(001), 0.6 Å into the Ge from interface 1", "HSE06": -0.34, "r²SCAN": -0.35, "PBEsol": -0.37}, {"member": "Ge9 in a stack of GeO₂ on Ge(111), 0.9 Å into the Ge from interface 2", "HSE06": 0.02, "r²SCAN": 0.03, "PBEsol": -0.02}, {"member": "Ge90 in a stack of GeO₂ on Ge(001) (model 2), 2.3 Å into the Ge from interface 1", "HSE06": -0.14, "r²SCAN": -0.12, "PBEsol": -0.15}, {"member": "Ge92 in a stack of SiO₂ on Ge(001), 0.7 Å into the Ge from interface 1", "HSE06": 0.0, "r²SCAN": 0.0, "PBEsol": -0.05}, {"member": "Ge93 in a stack of Al₂O₃ on Ge(001), 0.7 Å into the Ge from interface 1", "HSE06": -0.4, "r²SCAN": -0.4, "PBEsol": -0.39}, {"member": "Ge93 in a stack of GeO₂ on Ge(001), 0.9 Å into the Ge from interface 1", "HSE06": -0.12, "r²SCAN": -0.12, "PBEsol": -0.14}, {"member": "Ge94 in a stack of GeO₂ on Ge(110), 0.9 Å into the Ge from interface 1", "HSE06": -0.12, "r²SCAN": -0.09, "PBEsol": -0.11}, {"member": "Ge94 in a stack of nitrided GeO₂ on Ge(001), 0.9 Å into the Ge from interface 1", "HSE06": -0.05, "r²SCAN": -0.05, "PBEsol": -0.09}], "agreement": {"margin": 0.1, "all methods": {"on_each_member's_sign": {"agree": 5, "disagree": 0, "too_close_to_tell": 4}, "on_each_pair's_order": {"agree": 22, "disagree": 0, "too_close_to_tell": 14}}, "r²SCAN against HSE06": {"on_each_member's_sign": {"agree": 5, "disagree": 0, "too_close_to_tell": 4}, "on_each_pair's_order": {"agree": 25, "disagree": 0, "too_close_to_tell": 11}, "mean_difference": 0.00444, "mean_absolute_difference_as_percent_of_the_mean_size": 5.6, "mean_absolute_difference_in_changes_between_members_as_percent_of_their_mean_size": 6.8}, "PBEsol against HSE06": {"on_each_member's_sign": {"agree": 6, "disagree": 0, "too_close_to_tell": 3}, "on_each_pair's_order": {"agree": 22, "disagree": 0, "too_close_to_tell": 14}, "mean_difference": -0.0244, "mean_absolute_difference_as_percent_of_the_mean_size": 18.2, "mean_absolute_difference_in_changes_between_members_as_percent_of_their_mean_size": 12.5}}}]}